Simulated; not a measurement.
{"reaction": "HF + cyclo[NHSiH2NHSiH2] → NH2SiH2NHSiH2F", "site": "cyclo[NHSiH2NHSiH2] stands for a silazane ring of two Si. The surface is silicon nitride.", "what": "Exchange, which opens the ring. It breaks H–F and Si–N, and makes H–N and Si–F.", "about": "In area-selective deposition, unwanted growth often starts at a few sites or flaws of the surface that should stay bare. This is one first reaction at such a site, of a precursor, a fragment of one, an inhibitor, a co-reactant or a by-product. The second reactant is a small molecule that stands for one site of a surface, and its other groups only cap the bonds that would go on into the solid. It's free in the gas, so it lacks the solid's stiffness, crowding and neighbouring sites, and a cap that bends round and binds can set a value or a trend. Each molecule is taken as a monomer, though some dimerise, as many of Al's do. The entropies and rates are those of two free molecules, so they don't give a chance of sticking to a surface. The reaction was listed by rule, so the same pair may react faster in another way, and its molecules may never have been made. A complex may be held by a cap, and needn't be the lowest. Formulas show which atoms were joined at the start, and no multiple bonds.", "method": {"program": "PySCF 2.15.1, in Gaussian basis sets with density fitting. Elements beyond Kr have scalar-relativistic core potentials, and lighter ones no relativity.", "search": "The learned potential OrbMol-v2 searched each molecule's shapes, conformers and spins. It sought the path from random guesses with the bonds half made, and by drawing the free molecules together, and followed each saddle down on both sides. Isomers of one complex are taken to interconvert freely.", "structures": "The lowest few forms of each molecule and the lowest path's saddles were relaxed in ωB97X-D3(BJ), in def2-TZVP with def2-SVP on C and H. So were that path's intermediates, and the reactants' complex and the deepest one where the potential binds them by over 34 kJ/mol, in one whole spin. That functional also gave the harmonic vibrations (by finite differences), the dipoles, the Mayer bond orders and the Hirshfeld charges, whose free atoms are spherical, spin-restricted Hartree–Fock ones.", "energies": "Single points on those structures in def2-TZVPD, with no counterpoise correction. ωB97M-V is the main method, and each molecule has the spin that is lowest in it. Open shells are unrestricted, and so is a singlet saddle, pair's complex or molecule with a partly filled d shell, where ωB97X-D3(BJ) finds that lower. Those states were tested for stability only in that functional, from which the others start. The d⁰ molecules of Cr, Ru and Os were tested too, unless a doubt says otherwise, but are taken as open shells only where all four functionals prefer that by 8 kJ/mol or more, since exact exchange favours it. Other singlet molecules are restricted and untested. r²SCAN has no exact exchange, and usually puts barriers too low. Spin–orbit coupling is left out, but for the levels of free O, OH and halogen atoms, which are from separate first-order PBE0 runs in our DFT code.", "CCSD(T)": "On restricted Hartree–Fock orbitals with a frozen core, in def2-TZVPP, plus MP2's change on going to def2-QZVPP. It isn't extrapolated to a complete basis. Transition metals' outer s and p shells, and the d shells of Ga to Br and In to I, are correlated in these valence bases with no counterpoise correction, which overbinds their saddles and complexes (by up to 26 kJ/mol, or 39%, in a few tests in MP2).", "thermal_terms": "Ideal gases at 1 bar, of rigid rotors with unscaled harmonic vibrations, each in one conformer. The entropy of modes under about 100 cm⁻¹ is damped by Grimme's formula. All the methods share these terms.", "rates": "Transition-state theory from the free reactants over each saddle, with Eckart's tunnelling. That is in series with their meeting, as hard spheres 5 Å across, and with the products' parting, by detailed balance with such a meeting (or for a single product, with its falling apart at kT/h). They're forward rates, in the limit of high pressure, with any complex in a steady state. An error of 10 kJ/mol changes one eightfold at 300 °C. The shared entropies' error can be tenfold too, and isn't in the spread."}, "known_errors": ["Against measurements on small molecules, ωB97M-V missed three of our five marks. Its reaction enthalpies are off by 7 kJ/mol on average (8%) in 27 cases with no transition metal, which passed, and by 20 (24%) in 14 with one, which missed. Its 16 rates of abstraction are off threefold on average, which passed. Its 12 other rates are off twentyfold, and their changes between like cases by 106%, which missed. The worst are its only two of transition metals: Ti(NMe2)4 with NH3 is ten million times too slow, for no known reason, and Fe(CO)4 with H2, which changes spin, 20,000 times too fast. Its 20 activation energies are off by 7 kJ/mol (42%), which missed. In that order CCSD(T), which lacks that Ti case, is off by 6%, 16%, elevenfold, eightfold and 21%. Four more cases have no calculated rate. Nearly all the rates are of silanes and germanes, and none is of Mo, W, Ru, Rh or Ir, nor of an exchange between centres, a silylation, an addition to an oxo or a transfer of O.", "In 47 random cases with a rate, most of them small, a separate search from other random starts gave one over ten times higher in 1 (2%), by 300,000 times, and over ten times lower in 2.", "DFT refines only the potential's lowest saddle for a stage, unless that fails. ", "No site's model was checked against a measurement on a surface. So a small difference between two sites may be chance."], "molecules": {"HF": {"spin": "singlet", "reacting_bonds": ["H–F 0.93 Å, order 0.97"], "dipole_D": 1.9, "symmetry_number": 1}, "cyclo[NHSiH2NHSiH2]": {"spin": "singlet", "reacting_bonds": ["Si–N 1.73 Å, order 1.05"], "charges_e": ["Si +0.42"], "dipole_D": 0.0, "symmetry_number": 4}, "NH2SiH2NHSiH2F": {"spin": "singlet", "reacting_bonds": ["H–N 1.01 Å, order 0.95", "Si–F 1.61 Å, order 1.06"], "charges_e": ["Si +0.44"], "dipole_D": 1.09, "symmetry_number": 1}}, "the_parted_bond_in_the_product": "H–F 4.10 Å, order 0.00", "reaction_enthalpy_at_298_K_kJ_mol": {"ωB97M-V": -179.3, "PW6B95-D3(BJ)": -171.9, "PBE0-D3(BJ)": -173.7, "r²SCAN-D4": -184.8, "CCSD(T)": -177.8, "range": "12.9 kJ/mol, 7% of their mean size", "signs": "agree"}, "of_which_zero_point_kJ_mol": 12.3, "reaction_entropy_at_298_K_J_mol_K": -107.2, "ωB97M-V_reaction_free_energy_at_1_bar_kJ_mol": {"100 °C": -138.8, "200 °C": -127.4, "300 °C": -115.8, "400 °C": -104.3}, "paths": [{"whole_spin": "singlet", "tries": 192, "path": "The lowest found. A lower one may exist.", "stages": [{"saddle_between": "the reactants' complex and the product, by descents in DFT", "imaginary_mode_cm-1": "754i", "enthalpy_over_the_free_reactants_at_298_K_kJ_mol": {"ωB97M-V": 31.2, "PW6B95-D3(BJ)": 33.9, "PBE0-D3(BJ)": 24.9, "r²SCAN-D4": 17.5, "CCSD(T)": 42.4, "range": "24.9 kJ/mol, 83% of their mean size", "signs": "agree"}, "of_which_zero_point_kJ_mol": 3.7, "entropy_at_298_K_J_mol_K": -136.2, "parting": ["H–F 1.14 Å, order 0.51", "Si–N 1.88 Å, order 0.81"], "forming": ["H–N 1.29 Å, order 0.44", "Si–F 2.18 Å, order 0.36"], "charge_on_the_first_reactants_atoms_e": -0.11, "structure_Å": "F 0.00 0.00 0.00; H -1.13 0.12 0.03; N -2.19 -0.12 -0.67; H -2.42 0.74 -1.15; Si -3.39 -1.41 -0.68; H -4.61 -0.98 -1.41; H -3.79 -1.91 0.66; N -2.26 -2.39 -1.52; H -2.19 -3.39 -1.62; Si -0.94 -1.23 -1.54; H -0.67 -0.49 -2.80; H 0.25 -2.04 -1.22"}], "lowest_complexes_found": [{"what": "the reactants' complex", "enthalpy_over_the_free_reactants_at_298_K_kJ_mol": {"ωB97M-V": -31.5, "PW6B95-D3(BJ)": -29.6, "PBE0-D3(BJ)": -36.0, "r²SCAN-D4": -36.6, "range": "7.0 kJ/mol, 21% of their mean size", "signs": "agree"}, "entropy_at_298_K_J_mol_K": -121.5, "parting": ["H–F 0.96 Å, order 0.89", "Si–N 1.76 Å, order 0.99"], "forming": ["H–N 1.71 Å, order 0.12", "Si–F 3.57 Å, order 0.03"], "charge_on_the_first_reactants_atoms_e": -0.14}]}], "rates": {"°C": [100, 200, 300, 400], "log10_rate_constant_cm3_per_molecule_and_s": {"ωB97M-V": [-17.8, -16.8, -16.1, -15.6], "PW6B95-D3(BJ)": [-18.1, -17.1, -16.4, -15.8], "PBE0-D3(BJ)": [-16.9, -16.1, -15.5, -15.1], "r²SCAN-D4": [-15.9, -15.3, -14.9, -14.6], "CCSD(T)": [-19.3, -18.0, -17.1, -16.5], "range": [3.4, 2.7, 2.2, 1.9]}, "ωB97M-V_log10_chance_per_collision": [-8.5, -7.6, -6.9, -6.5], "ωB97M-V_limited_at_300_°C_by": "a saddle", "ωB97M-V_tunnelling_factor_at_the_highest_saddle": [1.5, 1.3, 1.2, 1.1]}, "doubts": ["Some of these results are doubtful; see the notes after them."], "notes_on_the_results": {"doubts": ["cyclo[NHSiH2NHSiH2] has an imaginary mode, of 164i cm⁻¹, which is counted as real. A lower structure may lie near."]}, "run_times": ["search over shapes, conformers and spins, with the learned potential OrbMol-v2, 3 runs (2 to 12 atoms): 12 to 40 s each on 4 vCPUs (AMD EPYC, Intel Xeon).", "ωB97X-D3(BJ) relaxations and vibrations, and single points in four functionals, in PySCF (2 atoms): 10 s on 4 vCPUs (AMD EPYC).", "ωB97X-D3(BJ) relaxations and vibrations, and single points in four functionals, in PySCF, 2 runs (10 to 12 atoms): 187 to 286 s each on 8 vCPUs (AMD EPYC).", "search for a reaction's path, with the learned potential OrbMol-v2, 2 runs (12 atoms): 196 to 426 s each on 16 vCPUs (AMD EPYC, Intel Xeon).", "ωB97X-D3(BJ) saddle search and vibrations, and single points in four functionals, in PySCF (12 atoms): 862 s on 8 vCPUs (AMD EPYC).", "ωB97X-D3(BJ) relaxation of a complex, its vibrations, and single points in four functionals, in PySCF (12 atoms): 305 s on 8 vCPUs (AMD EPYC).", "CCSD(T) in a triple-zeta basis, and MP2 in that and a quadruple-zeta one, in PySCF, 3 runs (10 to 12 atoms): 264 to 678 s each on 8 vCPUs (AMD EPYC).", "CCSD(T) in a triple-zeta basis, and MP2 in that and a quadruple-zeta one, in PySCF (2 atoms): 4 s on 4 vCPUs (AMD EPYC)."]}